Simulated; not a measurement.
{"series": "Ordered monolayers: R = undec-10-enyl; bare Ag(111); 5.56 molecules per nm²", "what_changes": "the head", "about": "These values are gathered from the members' own records, and the series may have further members that aren't given here. A pair of members is compared in the methods that have both. The methods disagree on it if two put it in opposite orders, each by more than any stated margin, and it's otherwise too close to tell if one is within that margin. Signs are counted likewise. A percentage is null where the mean size is within the margin. Agreement between methods doesn't show that they're right.", "quantities": [{"quantity": "the energy of the equation, per molecule, in eV", "methods_and_checks": ["Plane-wave PAW DFT in VASP 6.6.1, at 0 K with no vibrations. rev-vdW-DF2 relaxed the structures, and r²SCAN+rVV10, optB88-vdW and BEEF-vdW are single points on those. These calculations missed our marks against measured monolayers, as their changes of work function are off by 69 to 87%, mostly too negative, and their energies are unchecked. A second, harder search of 55 random layers found a packing over 0.1 eV lower for 3 of them, by up to 0.3 eV (16%). It moved their changes of work function, which depend strongly on the packing, by about 0.14 eV (12%) on average, and by up to 1.6 eV."], "members": [{"member": "R–COOH → RCOO* + ½ H₂", "rev-vdW-DF2": -1.11, "r²SCAN+rVV10": -1.38, "optB88-vdW": -1.62, "BEEF-vdW": -0.49}, {"member": "R–SH → RS* + ½ H₂", "rev-vdW-DF2": -1.42, "r²SCAN+rVV10": -1.6, "optB88-vdW": -1.8, "BEEF-vdW": -0.7}], "agreement": {"margin": 0.1, "all methods": {"on_each_member's_sign": {"agree": 2, "disagree": 0}, "on_each_pair's_order": {"agree": 1, "disagree": 0}}, "r²SCAN+rVV10 against rev-vdW-DF2": {"on_each_member's_sign": {"agree": 2, "disagree": 0}, "on_each_pair's_order": {"agree": 1, "disagree": 0}, "mean_difference": -0.225, "mean_absolute_difference_as_percent_of_the_mean_size": 17.8, "mean_absolute_difference_in_changes_between_members_as_percent_of_their_mean_size": 29.0}, "optB88-vdW against rev-vdW-DF2": {"on_each_member's_sign": {"agree": 2, "disagree": 0}, "on_each_pair's_order": {"agree": 1, "disagree": 0}, "mean_difference": -0.445, "mean_absolute_difference_as_percent_of_the_mean_size": 35.2, "mean_absolute_difference_in_changes_between_members_as_percent_of_their_mean_size": 41.9}, "BEEF-vdW against rev-vdW-DF2": {"on_each_member's_sign": {"agree": 2, "disagree": 0}, "on_each_pair's_order": {"agree": 1, "disagree": 0}, "mean_difference": 0.67, "mean_absolute_difference_as_percent_of_the_mean_size": 53.0, "mean_absolute_difference_in_changes_between_members_as_percent_of_their_mean_size": 32.3}}}, {"quantity": "the change of work function, in eV", "methods_and_checks": ["Plane-wave PAW DFT in VASP 6.6.1, at 0 K with no vibrations. rev-vdW-DF2 relaxed the structures, and r²SCAN+rVV10, optB88-vdW and BEEF-vdW are single points on those. These calculations missed our marks against measured monolayers, as their changes of work function are off by 69 to 87%, mostly too negative, and their energies are unchecked. A second, harder search of 55 random layers found a packing over 0.1 eV lower for 3 of them, by up to 0.3 eV (16%). It moved their changes of work function, which depend strongly on the packing, by about 0.14 eV (12%) on average, and by up to 1.6 eV."], "members": [{"member": "R–COOH → RCOO* + ½ H₂", "rev-vdW-DF2": 0.03, "r²SCAN+rVV10": 0.17, "optB88-vdW": 0.08, "BEEF-vdW": 0.3}, {"member": "R–SH → RS* + ½ H₂", "rev-vdW-DF2": -0.34, "r²SCAN+rVV10": -0.2, "optB88-vdW": -0.3, "BEEF-vdW": -0.1}], "agreement": {"margin": 0.3, "all methods": {"on_each_member's_sign": {"agree": 0, "disagree": 0, "too_close_to_tell": 2}, "on_each_pair's_order": {"agree": 1, "disagree": 0}}, "r²SCAN+rVV10 against rev-vdW-DF2": {"on_each_member's_sign": {"agree": 0, "disagree": 0, "too_close_to_tell": 2}, "on_each_pair's_order": {"agree": 1, "disagree": 0}, "mean_difference": 0.14, "mean_absolute_difference_as_percent_of_the_mean_size": null, "mean_absolute_difference_in_changes_between_members_as_percent_of_their_mean_size": 0.0}, "optB88-vdW against rev-vdW-DF2": {"on_each_member's_sign": {"agree": 0, "disagree": 0, "too_close_to_tell": 2}, "on_each_pair's_order": {"agree": 1, "disagree": 0}, "mean_difference": 0.045, "mean_absolute_difference_as_percent_of_the_mean_size": null, "mean_absolute_difference_in_changes_between_members_as_percent_of_their_mean_size": 2.7}, "BEEF-vdW against rev-vdW-DF2": {"on_each_member's_sign": {"agree": 0, "disagree": 0, "too_close_to_tell": 2}, "on_each_pair's_order": {"agree": 1, "disagree": 0}, "mean_difference": 0.255, "mean_absolute_difference_as_percent_of_the_mean_size": null, "mean_absolute_difference_in_changes_between_members_as_percent_of_their_mean_size": 8.1}}}]}